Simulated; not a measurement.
{"property": "binding of a point defect to a dislocation", "host": "Nb", "host_structure": "bcc", "dislocation": "1/2⟨111⟩ 71° mixed dislocation", "burgers_vector": "1/2⟨111⟩, 2.83 Å long", "line": "⟨111⟩", "glide_plane": "{110}", "defect": "Zn in place of Nb", "series": ["Substitutes for Nb, and its vacancy, at the 1/2⟨111⟩ 71° mixed dislocation in Nb, by defect", "Zn in place of Nb at the dislocations of Nb, by dislocation", "Substitutional Zn at the 1/2⟨111⟩ 71° mixed dislocation in bcc elements, by host"], "definition": "The defect's energy in the perfect crystal less that at its best place found at the core, each over the same cell without it, so that a positive value means attraction. The defect is defined by the atoms added and removed, and may take any shape.", "cell": "A periodic cell of 414 atoms, 8.5 Å long along the line, has two straight dislocations of opposite sign. Each lies 19 Å from the nearest other, and the cell was strained to cancel its mean normal stresses across the line, which leaves shear stresses of up to 0.2 GPa. One dislocation takes the defect.", "method": "Plane-wave PAW DFT in our DFT code, at 0 K, with no vibrations or spin–orbit coupling. Every run has a cutoff of 330 eV (the middle of its fade, and below the program's default for many elements) and Gaussian smearing of 0.25 eV. PBEsol relaxed the structures, at its own lattice. The values in r²SCAN and RPBE are single points on those, scaled to each one's own volume. Each supercell's energy follows our DFT code's search for lower electronic states, magnetic ones included. The reference is a perfect supercell of 216 atoms with the same length along the line. Forces are under 0.02 eV/Å, with the atoms over 11 Å across the line from the defect held, on a 1×1×2 k-mesh that is shifted by a quarter step. Half-shifted meshes of 2×2×7 and 3×3×7 in the two cells, run from the same moments with no new search, change PBEsol's binding by +0.09 eV, which is added to each method's value. They also decide between places within 0.08 eV.", "search": "At the core the learned potential PET-MAD made 32 relaxations, from unlike sites and from random leaps. DFT relaxed 3 structures: the lowest of those and some sites picked for their strain or bonding. The perfect crystal was searched likewise, with 1 in DFT.", "known_errors": "This kind of calculation narrowly missed its check against measurements. r²SCAN gave 9 of 13 bindings within a factor of 1.5 (median error 18%), while H in Al, N in Fe, O in Ta and Ag in Al were 36 to 70% too weak. Differences between like cases had 13 of 16 signs right, but a median error of 53%, where 50% was allowed. That covers only the hosts Al, Fe, Ni, Cu, Ag, Ta and W. In a test with embedded-atom potentials, this cell bound a vacancy 14% more strongly in W and 15% more strongly in Fe than a cell over twice as wide. In 5 DFT repeats, a line at least half as long again changed the binding by 0.015 eV (3%) on average. In 11 random cases, a search twice as wide and from another seed changed none by over 0.03 eV (3%). On nine bindings in Al, Cu, Mo and W, eight of them in smaller cells, r²SCAN in VASP differed by 0.012 eV (2%) on average, and by at most 0.035 eV (9%). On 27 in Al, Nb and Ta it differed by 0.029 eV (4%) on average, and most for Fe, whose moments differed too: by 0.12 eV (14%) in Ta, and by 0.23 eV in Nb, where our DFT code found no binding. In 58 tests of r²SCAN, PBEsol and RPBE on small cells, these settings gave forces within 0.5% of those at 600 eV with the default cores.", "binding_energy_eV": {"PBEsol": 0.41, "r²SCAN": 0.43, "RPBE": 0.39}, "agreement": "All find attraction. They span 0.04 eV, or 10% of their mean size.", "by_place": {"about": "PBEsol's binding at each unlike place that it relaxed, on the relaxations' mesh, plus the finer meshes' change of the best place's binding. So the other rows can be 0.1 eV off.", "columns": ["x from the core's middle (Å)", "y", "the clean site's volume (% over the crystal's)", "nearest atoms", "binding (eV)"], "rows": [[1.3, -0.7, -4.1, "11 Nb at 2.58–3.12 Å", 0.41], [14.1, 0.1, -0.1, "14 Nb at 2.82–3.26 Å", -0.01, "between the dislocations"], [1.6, 1.9, 10.0, "12 Nb at 2.76–3.35 Å", -0.15]]}, "structures_in_PBEsol": {"about": "Of the main states. Atoms are given in Å from the guest, with z along the line, and at the core y normal to {110}. The crystal's nearest neighbours are 2.83 Å apart. A Löwdin charge depends on its basis, and suits only a comparison of the two places.", "clean_core": {"atoms_unlike_the_crystal's_by_common_neighbour_analysis_in_2.83_ang_of_line": {"other": 4}}, "at_the_core": {"ang_from_the_core's_middle": 1.5, "side": "the extra half-plane's (compressed)", "clean_site's_Voronoi_volume_percent_over_the_crystal's": -4.1, "nearest_atoms": "11 Nb at 2.58–3.12 Å", "ang_off_its_site": 0.1, "host_atoms_that_moved_over_0.3_bonds": 0, "Lowdin_charge_e": 1.09, "moment_added_to_the_cell_muB": 0.0, "atoms": ["Zn 0.00 0.00 0.00", "Nb 2.41 0.36 0.85", "Nb -2.39 0.15 -1.00", "Nb 1.33 -2.18 -1.05", "Nb -1.23 -2.30 0.92", "Nb -0.10 0.09 -2.78", "Nb 0.00 0.07 2.79", "Nb 0.20 2.53 -1.31", "Nb 0.20 2.51 1.47", "Nb -2.33 0.12 1.77", "Nb 2.33 0.34 -1.96", "Nb 1.34 -2.19 1.78", "Nb -1.25 -2.30 -1.91", "Nb -2.88 2.63 0.24", "Nb 3.17 2.76 -0.26"]}, "in_the_perfect_crystal": {"nearest_atoms": "14 Nb at 2.82–3.24 Å", "ang_off_its_site": 0.0, "host_atoms_that_moved_over_0.3_bonds": 0, "Lowdin_charge_e": 1.06, "moment_added_to_the_cell_muB": 0.0, "atoms": ["Zn 0.00 0.00 0.00", "Nb 0.00 0.00 2.82", "Nb 0.00 0.00 -2.82", "Nb -1.34 2.32 0.94", "Nb 1.34 -2.32 -0.94", "Nb 2.67 0.00 0.95", "Nb -2.67 0.00 -0.95", "Nb 1.34 2.31 -0.95", "Nb -1.34 -2.31 0.95", "Nb -2.64 0.00 1.87", "Nb 2.64 0.00 -1.87", "Nb -1.32 -2.29 -1.87", "Nb 1.32 2.29 1.87", "Nb 1.32 -2.29 1.87", "Nb -1.32 2.29 -1.88"]}}, "run_times": ["PBEsol relaxation of the host alone in the dipole's cell, with a search for lower electronic states, in our DFT code (414 atoms): 89 s on one H100.", "a search of a defect's sites and shapes, with the learned potential PET-MAD, 2 runs (216 to 414 atoms): 89 to 91 s each on 16 vCPUs (AMD EPYC, Intel Xeon).", "PBEsol relaxation of the defect in the dipole's cell, with a search for lower electronic states, in our DFT code, 3 runs (414 atoms): 83 to 87 s each on one H100.", "PBEsol single point of the host alone in the dipole's cell, on a finer mesh, in our DFT code (414 atoms): 35 s on one H100.", "PBEsol single point of the defect in the dipole's cell, on a finer mesh, in our DFT code (414 atoms): 30 s on one H100.", "r²SCAN single point of the defect in the dipole's cell, with a search for lower electronic states, in our DFT code (414 atoms): 126 s on one H100.", "r²SCAN single point of the host alone in the dipole's cell, with a search for lower electronic states, in our DFT code (414 atoms): 125 s on one H100.", "RPBE single point of the defect in the dipole's cell, with a search for lower electronic states, in our DFT code (414 atoms): 70 s on one H100.", "RPBE single point of the host alone in the dipole's cell, with a search for lower electronic states, in our DFT code (414 atoms): 71 s on one H100.", "PBEsol relaxation of the host alone in the perfect supercell, with a search for lower electronic states, in our DFT code (216 atoms): 707 s on 16 vCPUs (AMD EPYC).", "PBEsol relaxation of the defect in the perfect supercell, with a search for lower electronic states, in our DFT code (216 atoms): 28 s on one H100.", "PBEsol single point of the host alone in the perfect supercell, on a finer mesh, in our DFT code (216 atoms): 22 s on one H200.", "PBEsol single point of the defect in the perfect supercell, on a finer mesh, in our DFT code (216 atoms): 21 s on one H100.", "r²SCAN single point of the defect in the perfect supercell, with a search for lower electronic states, in our DFT code (216 atoms): 41 s on one H100.", "r²SCAN single point of the host alone in the perfect supercell, with a search for lower electronic states, in our DFT code (216 atoms): 1,597 s on 16 vCPUs (AMD EPYC).", "RPBE single point of the defect in the perfect supercell, with a search for lower electronic states, in our DFT code (216 atoms): 25 s on one H100.", "RPBE single point of the host alone in the perfect supercell, with a search for lower electronic states, in our DFT code (216 atoms): 891 s on 16 vCPUs (AMD EPYC)."]}